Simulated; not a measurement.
{"film": "amorphous Ga–Zn oxide (Ga:Zn = 5:1)", "defect": "one H in an oxygen vacancy", "series": "Single H atoms in oxygen vacancies in amorphous Ga–Zn oxide (Ga:Zn = 5:1), from site to site", "method": "Plane-wave PAW DFT in our DFT code, at the one k-point (¼, ¼, ¼) and at the film's own fixed lattice. r²SCAN found the structures, with the middle of a smooth cutoff at 330 eV in the searches and then at 540 eV. HSE06, DD-PBE0 and HISS are single points at those structures, at 510 eV. DD-PBE0 has 1/ε∞ = 0.309 of exact exchange, by the film's calculated ε∞, and HISS is a double range-separated hybrid. An even number of electrons was relaxed without spin, and then tested for a lower magnetic state in r²SCAN, but in the hybrids only at saddles with a narrow gap. \"HSE06, relaxed\" is no single point, but has each structure converged again in HSE06. At each charge DFT relaxed starting structures about the site, and for a full shell that stayed there a learned potential proposed more. The lowest form at the site was taken, which needn't be the lowest in the cell. Where hops were searched, it then settled, step by step, into any lower minimum that it reaches with its electrons kept, either over less than 0.2 eV or, if that minimum is no hop away, by a way no higher than its lowest hop. Values are for the settled form unless they say otherwise. Only forms with the H on metal were searched, and a hydroxyl beside trapped electrons may lie lower. Further electrons count as the defect's if a metal within 4.2 Å of the H has a good share of them, so their trap may be a new bond beside it. Some starts at −1 moved metals or an O by 1 to 3 Å to make room for one, and how fast such a form arises is unknown. The learned potential followed up only the first round of those starts, and only where that gave a new or lower form. A hop moves an O or H by over 1.5 Å to another site, or changes what an H is bonded to. It keeps any trapped electrons at every minimum and saddle on its way, and in r²SCAN has a barrier back of at least 0.15 eV. Its barrier is r²SCAN's highest saddle over the start, with no zero-point energy or correction for images. Where it has several, those within 0.1 eV of that one were tested too, and some lower ones, as where its prefactor is large. Its rate adds the waiting time over any of them that lengthens the wait by a quarter or more in some method. An untested one may still be the slowest. A rate is along that one way, and counts no time in any minimum but the start. A hop's end may fall further. A single hop may be undone, so these aren't the activation energies of diffusion. Climbing-image nudged elastic bands (NEBs) ran towards the likeliest neighbouring minima. A saddle was sought at each hump, and any that converged was relaxed down both sides, until saddles, or NEBs with no hump, joined the two ends, or a few rounds had run. The lowest hops found are given, with each sort of end in turn. Rates are from harmonic transition-state theory with quantum modes and no thermal expansion, times Skodje and Truhlar's tunnelling factor for a parabolic barrier. A prefactor is one saddle's rate divided by exp(−barrier/kT), so it includes the zero-point energy, which the barrier leaves out. Every method's rate has r²SCAN's prefactor, in which any other mode within 15 cm⁻¹ of zero counts as 15. The modes are the whole cell's, at the lower cutoff. Structures and charges are r²SCAN's. In, Ga and Zn count as bonded to O within 2.65, 2.35 and 2.5 Å, and to H within 2.45, 2.2 and 2.25. A bond to O is broken or made if it passes that by 0.15 Å on both sides. Coordinates are in Å from the O, the vacant site, the H or the middle of two H.", "film's_making": "The film is modelled by 8 cubic, periodic and stoichiometric cells of 174 atoms, with no surface and no hydrogen of their own. A learned potential cooled each from a melt, at 10 K/ps from 1,900 to 700 K, at no pressure. r²SCAN relaxed the cells to zero pressure, though a cube keeps a shear stress of about 1 GPa, and aged them: it put a vacancy (neutral, and +2) or a proton at each O, or a hydride beside each metal atom, relaxed, undid that and relaxed again, and kept any form that was over 0.04 eV lower with no O–O or metal–metal bond. A wider search can still find lower ones. A sputtered or ALD film isn't made so, and its structure may differ.", "known_errors": "At 34 sites r²SCAN's search was repeated with twice the effort and another seed. Of their 50 lowest barriers, 37 stayed within 0.05 eV. The rest moved by a median of 24%, and three several-fold, mostly as the defect began in another form. At the full cutoff and with opposite finite differences, 12 hops' r²SCAN prefactors moved by 0.08 of a decade (root mean square; 20%), but the harmonic approximation itself wasn't tested. Converged again in cells eight times as large, in r²SCAN at the lower cutoff, 61 barriers moved by 0.10 eV (root mean square; 12% of their mean), and most where the defect rearranges the film widely. Nine more had saddles whose filled level lay over r²SCAN's conduction edge or within 0.3 eV of it, and at least four of those ionised. Even with their electrons kept at the defect, the nine fell by 25% on average (17% in HSE06 at those structures), and two by over 75%. At the same structures, 31 r²SCAN barriers differed in VASP by 0.05 eV (root mean square; 6%). Against the RPA at the same structures, 36 barriers of defects with H were on average 12% lower in r²SCAN, and 7 to 8% in HSE06 and DD-PBE0, while HISS's scattered by 12%. For 24 of bare vacancies, the root mean square difference was 5% in HSE06 and DD-PBE0, 10% in r²SCAN and 14% in HISS.", "lab_check": "We found no measured barrier or rate that is known to be this defect's, so these values are unchecked. Models of films' anneals and transistors' drift that were built on like calculations have missed their tests against measurements.", "cell": {"atoms": "Ga60 Zn12 O102", "side_Å": 12.78, "film's_density_g/cm³": 5.2}, "site": "cell 4, site 169 (Ga3), an O that was chosen at random, apart from its cell's others, but its defect then led to a lower form of the cell, in which it needn't be a typical one", "charges": [{"charge": "+1", "start": {"vacant_O_site_in_the_perfect_film": {"its_metals_(and_how_many_O_each_has)": "Ga at 1.86 Å (4 O), Ga at 1.86 Å (4 O), Ga at 1.95 Å (5 O)", "Bader_charge_e": -1.31, "electron's_potential_energy_over_the_mean_at_O_eV": -0.09}, "hydrogen_is": "H on metal", "hydrogen": [{"nearest_O_Å": 2.488, "its_metals": "Ga at 1.53 Å (3 O)", "Bader_charge_e": -0.35}]}, "search": "68 relaxations at neighbouring places, 38 NEBs and 37 saddles", "ionising": "It can give electrons to the conduction band, as it becomes a hydroxyl. In r²SCAN the lowest such way found has its top 2.35 eV over the start. That is only an upper bound, and has no rate, since the band lies well over its true edge at this k-point.", "hops": [{"hop": "from H on metal to a hydroxyl", "saddles_on_the_way": 2, "at_the_highest": "a rearrangement on the way", "H_moves_Å": [2.76], "film's_change": {"furthest_move": "Ga by 1.38 Å", "move_over_0.5_Å": "3 Ga and 1 Zn", "bonds_broken": "3 Ga–O and 2 Zn–O", "bonds_made": "3 Ga–O and 2 Zn–O"}, "saddle": {"its_unstable_mode_moves_most": "Ga", "hydrogen": [{"nearest_O_Å": 0.968, "next_O_Å": 2.48, "between_those_O_Å": 3.32, "nearest_O's_metals": "Ga at 1.83 Å (4 O), Ga at 2.03 Å (4 O)", "Bader_charge_e": 0.6}], "moving_O's_metals": "Ga at 1.86 Å (4 O), Ga at 2.07 Å (4 O), Zn at 2.19 Å (6 O)", "atoms_within_3.5_Å_of_the_moving_O_xyz": "O 0.00 0.00 0.00; Ga 1.80 0.45 0.13; Ga -1.39 -1.46 -0.48; Zn -0.84 0.19 2.02; Ga -0.70 1.35 -1.92; O -1.57 -0.25 -2.10; O -1.67 -1.58 1.35; O 1.76 2.26 -0.22; O -0.94 2.67 -0.73; O -0.30 -2.65 -1.40; O 2.53 0.33 1.89; O 3.11 -0.41 -0.85; O -2.45 1.36 1.69; Zn 0.33 3.24 0.73; O 0.90 1.56 -2.84; O 0.56 -1.63 2.91; O -0.22 2.38 2.47; H -2.49 -0.21 -2.40", "imaginary_wavenumber_cm⁻¹": 95}, "end": {"hydrogen_is": "a hydroxyl", "hydrogen": [{"nearest_O_Å": 0.973, "next_O_Å": 2.09, "between_those_O_Å": 2.82, "nearest_O's_metals": "Ga at 1.90 Å (5 O), Ga at 1.97 Å (3 O)", "Bader_charge_e": 0.61}], "trapped_electrons": {"of_the_highest_filled_level": "Ga with 3 O has 12% (and gains 0.61 e), Ga with 3 O has 12% (and gains 0.60 e)", "closest_of_those_metals": "Ga–Ga at 2.40 Å, against 3.07 in the perfect film"}}, "end_over_the_start_eV": {"r²SCAN": 0.04, "HSE06": 0.09, "DD-PBE0": 0.22, "HISS": 0.48, "HSE06, relaxed": 0.08}, "barrier_eV": {"r²SCAN": 1.18, "HSE06": 1.18, "DD-PBE0": 1.26, "HISS": 1.39, "HSE06, relaxed": 1.18}, "barrier's_range_across_methods": {"eV": 0.21, "percent_of_their_mean": 17}, "zero-point_change_eV": 0.05, "other_saddles_that_slow_it": [{"over_r²SCAN's_highest_eV": {"r²SCAN": -0.01, "HSE06": 0.05, "DD-PBE0": 0.07, "HISS": 0.1}, "imaginary_wavenumber_cm⁻¹": 917, "zero-point_change_eV": -0.11, "prefactor_THz": {"100 °C": 540.0, "250 °C": 300.0, "400 °C": 220.0}}], "rates": {"100 °C": {"prefactor_THz": 11.0, "log10_of_the_rate_per_second": {"r²SCAN": -2.9, "HSE06": -2.9, "DD-PBE0": -4.0, "HISS": -5.9, "HSE06, relaxed": -2.9}, "range_in_decades": 3.0, "H's_rate_over_D's": 0.4}, "250 °C": {"prefactor_THz": 22.0, "log10_of_the_rate_per_second": {"r²SCAN": 1.9, "HSE06": 1.9, "DD-PBE0": 1.1, "HISS": -0.3, "HSE06, relaxed": 1.9}, "range_in_decades": 2.2, "H's_rate_over_D's": 0.6}, "400 °C": {"prefactor_THz": 34.0, "log10_of_the_rate_per_second": {"r²SCAN": 4.6, "HSE06": 4.6, "DD-PBE0": 3.9, "HISS": 2.9, "HSE06, relaxed": 4.6}, "range_in_decades": 1.8, "H's_rate_over_D's": 0.7}}, "notes": ["Its rates, and H's over D's (in r²SCAN), count the other saddle given too, while the barrier and the prefactor beside them are those of r²SCAN's highest alone. A height over it is from single points at both saddles, as the search left them, with spin tested only at a narrow gap. Relaxed HSE06 takes HSE06's."]}, {"hop": "H moves among the metals", "saddles_on_the_way": 1, "H_moves_Å": [2.02], "film's_change": {"furthest_move": "Ga by 1.12 Å", "move_over_0.5_Å": "2 Ga, 5 O and 1 Zn", "bonds_broken": "6 Ga–O and 2 Zn–O", "bonds_made": "3 Ga–O and 4 Zn–O"}, "saddle": {"its_unstable_mode_moves_most": "H", "hydrogen": [{"nearest_O_Å": 2.462, "its_metals": "Ga at 1.62 Å (4 O)", "Bader_charge_e": -0.44}], "atoms_within_3.5_Å_of_the_moving_H_xyz": "H 0.00 0.00 0.00; Ga 1.60 0.05 0.25; Ga -2.22 -0.33 0.52; O -1.35 0.19 2.05; O 1.68 1.05 -1.55; O 1.35 -0.60 2.09; O -2.67 0.35 -1.07; O 2.58 -1.30 -0.55; O -1.06 2.90 0.62; Ga -0.22 -1.15 2.92; O -2.30 -2.17 0.38; Ga -1.06 2.05 2.27; O 2.96 1.16 1.16", "imaginary_wavenumber_cm⁻¹": 64}, "end": {"hydrogen_is": "H on metal", "hydrogen": [{"nearest_O_Å": 2.446, "its_metals": "Ga at 1.53 Å (3 O)", "Bader_charge_e": -0.37}]}, "end_over_the_start_eV": {"r²SCAN": 1.11, "HSE06": 1.13, "DD-PBE0": 1.12, "HISS": 1.1, "HSE06, relaxed": 1.13}, "barrier_eV": {"r²SCAN": 1.3, "HSE06": 1.38, "DD-PBE0": 1.44, "HISS": 1.59, "HSE06, relaxed": 1.38}, "barrier's_range_across_methods": {"eV": 0.29, "percent_of_their_mean": 20}, "zero-point_change_eV": -0.05, "rates": {"100 °C": {"prefactor_THz": 16.0, "log10_of_the_rate_per_second": {"r²SCAN": -4.3, "HSE06": -5.4, "DD-PBE0": -6.2, "HISS": -8.2, "HSE06, relaxed": -5.5}, "range_in_decades": 3.9, "H's_rate_over_D's": 1.2}, "250 °C": {"prefactor_THz": 12.0, "log10_of_the_rate_per_second": {"r²SCAN": 0.6, "HSE06": -0.2, "DD-PBE0": -0.7, "HISS": -2.2, "HSE06, relaxed": -0.2}, "range_in_decades": 2.8, "H's_rate_over_D's": 1.1}, "400 °C": {"prefactor_THz": 11.0, "log10_of_the_rate_per_second": {"r²SCAN": 3.3, "HSE06": 2.7, "DD-PBE0": 2.3, "HISS": 1.1, "HSE06, relaxed": 2.7}, "range_in_decades": 2.2, "H's_rate_over_D's": 1.1}}}, {"hop": "from H on metal to a hydroxyl", "saddles_on_the_way": 2, "H_moves_Å": [2.45], "film's_change": {"furthest_move": "O by 1.32 Å", "move_over_0.5_Å": "7 O, 5 Ga and 1 Zn", "bonds_broken": "8 Ga–O and 3 Zn–O", "bonds_made": "3 Ga–O and 1 Zn–O"}, "saddle": {"its_unstable_mode_moves_most": "H", "hydrogen": [{"nearest_O_Å": 1.297, "next_O_Å": 2.66, "between_those_O_Å": 2.66, "nearest_O's_metals": "Ga at 1.83 Å (4 O), Ga at 1.87 Å (5 O)", "Bader_charge_e": 0.21}], "atoms_within_3.5_Å_of_the_moving_H_xyz": "H 0.00 0.00 0.00; O 1.28 -0.22 -0.04; Ga -1.72 0.51 0.41; Ga 1.66 0.70 1.50; Ga 1.87 0.56 -1.64; O 1.00 2.22 -1.07; O 0.57 0.64 -2.99; O -2.80 -1.11 0.98; O 0.61 1.12 2.91; O -2.04 1.24 2.23; O 2.50 -0.87 2.15; O -3.14 1.45 -0.43", "imaginary_wavenumber_cm⁻¹": 1165}, "end": {"hydrogen_is": "a hydroxyl", "hydrogen": [{"nearest_O_Å": 0.969, "next_O_Å": 2.34, "between_those_O_Å": 2.65, "nearest_O's_metals": "Ga at 1.89 Å (5 O), Ga at 2.01 Å (4 O), Ga at 2.21 Å (5 O)", "Bader_charge_e": 0.61}], "trapped_electrons": {"of_the_highest_filled_level": "Ga with 3 O has 31% (and gains 0.84 e), Ga with 4 O has 13% (and gains 0.31 e)", "closest_of_those_metals": "Ga–Ga at 2.80 Å, against 3.07 in the perfect film"}}, "end_over_the_start_eV": {"r²SCAN": 0.94, "HSE06": 0.86, "DD-PBE0": 0.9, "HISS": 1.01, "HSE06, relaxed": 0.86}, "barrier_eV": {"r²SCAN": 1.33, "HSE06": 1.28, "DD-PBE0": 1.33, "HISS": 1.37, "HSE06, relaxed": 1.28}, "barrier's_range_across_methods": {"eV": 0.09, "percent_of_their_mean": 7}, "zero-point_change_eV": -0.05, "rates": {"100 °C": {"prefactor_THz": 290.0, "log10_of_the_rate_per_second": {"r²SCAN": -3.5, "HSE06": -2.8, "DD-PBE0": -3.5, "HISS": -4.0, "HSE06, relaxed": -2.8}, "range_in_decades": 1.2, "H's_rate_over_D's": 3.6}, "250 °C": {"prefactor_THz": 120.0, "log10_of_the_rate_per_second": {"r²SCAN": 1.3, "HSE06": 1.7, "DD-PBE0": 1.3, "HISS": 0.9, "HSE06, relaxed": 1.8}, "range_in_decades": 0.9, "H's_rate_over_D's": 2.2}, "400 °C": {"prefactor_THz": 85.0, "log10_of_the_rate_per_second": {"r²SCAN": 4.0, "HSE06": 4.3, "DD-PBE0": 4.0, "HISS": 3.7, "HSE06, relaxed": 4.4}, "range_in_decades": 0.7, "H's_rate_over_D's": 1.9}}}]}], "note_on_the_runs": "A run of rough relaxations has up to four, with the time of all and the steps of the longest.", "run_times": ["rough r²SCAN relaxations of a search, in our DFT code, 27 runs (174 atoms): 415 to 3,088 s each on 4 vCPUs (AMD EPYC, Intel Xeon).", "rough r²SCAN bands, with their saddles and descents, in our DFT code, 30 runs (174 atoms): 133 to 4,228 s each on 8 vCPUs (AMD EPYC, AMD EPYC 9755, Intel Xeon).", "rough r²SCAN bands, with their saddles and descents, in our DFT code, 8 runs (174 atoms): 13 to 101 s each on one H100.", "r²SCAN saddle search and single point, in our DFT code, 4 runs (174 atoms): 14 to 37 s each on one H100.", "single points in HSE06, DD-PBE0, HISS, with the search for lower states, in our DFT code, 6 runs (174 atoms): 37 to 48 s each on one H100.", "HSE06 saddle search and single point, in our DFT code, 3 runs (174 atoms): 27 to 31 s each on one H100.", "r²SCAN relaxation and single point, in our DFT code, 3 runs (174 atoms): 12 to 17 s each on one H100.", "HSE06 relaxation and single point, in our DFT code, 3 runs (174 atoms): 26 to 28 s each on one H100.", "the whole cell's rough r²SCAN force constants, by finite differences, in our DFT code, 5 runs (174 atoms): 173 to 227 s each on one H100.", "single points in r²SCAN, HSE06, DD-PBE0, HISS, with the search for lower states, in our DFT code, 2 runs (174 atoms): 46 to 50 s each on one H100."]}